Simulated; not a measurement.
{"material": "F-43m AlSb(110) on I-42d ZnSiAs₂(110)", "family": "junctions of semiconductors and insulators", "design": {"substrate": "ZnSiAs2", "film": "AlSb", "fit": 1}, "method": "One abrupt interface between two stoichiometric slabs in vacuum, at 0 K, with the film strained to the substrate. Indices are on the axes of each space group's standard setting. Each crystal was relaxed beforehand in r²SCAN+rVV10 in VASP. The learned potential PET-MAD ranked its faces and endings, and with D3 chose the arrangement, and but for magnetic metals and some other magnets set the film's thinning and inner displacements and each slab's far face, which DFT holds as they are. r²SCAN+rVV10 in our DFT code (PAW, 480 eV, dipole correction) relaxed up to 6 Å on each side of the interface, and the same atoms of each slab alone, for up to three pairs of endings. The values are those of the pair with the highest work of separation less the cost of its two cuts, which is the potential's less what the bare slabs gain in DFT. Band edges are those of the unstrained bulk crystals in HSE06, plus any spin–orbit shift from r²SCAN in VASP, lined up by the atoms' potentials in each slab's middle, and followed to the interface along any field there.", "check_against_measurements": {"summary": "The valence offsets were compared with published measurements on 103 pairs, whatever face was measured, and the conduction offsets on 40, many of them derived from measured gaps. They were 0.91 and 0.93 eV off (root mean square). Half of the valence offsets were within 0.38 eV, but 19 missed by over 1 eV, and the worst by 3.9 eV. Sorted afterwards, those with a face that is said to be made neutral by a partly filled plane, or with a warning of a field, did no better than predicting no change, and those with a gap of over 6 eV were about 1.2 eV off. The work and the dipole are unchecked. About a fifth of the library was added after this comparison: most of its magnets, ordered alloys and semimetals, every crystal of over 24 atoms, and those with Pr, Nd or a noble gas.", "properties": {"valence offset": {"bar": "missed, with a mean error in a change of 0.92 eV, against a bar of 0.35 and 1.76 for predicting no change", "least_change_taken_as_resolved": "0.95 eV"}, "conduction offset": {"bar": "missed, with a mean error in a change of 0.70 eV, against a bar of 0.35 and 1.42 for predicting no change", "least_change_taken_as_resolved": "0.95 eV"}}}, "known_limit": "Our DFT code often warns that a k-mesh, which is shifted off Γ, lacks the crystal's symmetry. For 107 bulk crystals with that warning, the HSE06 gaps were within 0.1 eV of VASP's. Its effect on the slabs is untested.", "warnings": ["Nothing tests how far the two crystals would react in time, or whether this interface could be grown. Other faces, endings or oxygen contents can give very different values."], "substrate": {"formula": "ZnSiAs2", "space_group": "I-42d", "lattice_lengths_A": [5.592, 5.592, 10.902], "face": "(110)", "cells_in_the_ending": 1, "outer_planes_before_relaxing": "ZnSiAs₂, ZnSiAs₂ at 2.0 Å", "on_the_relaxed_bare_face": "each element's outermost atom lies at a depth of 0.0 Å for As, 0.8 Å for Zn and 0.9 Å for Si", "hse06_gap_eV": 1.69, "r2scan_rvv10_gap_without_spin_orbit_coupling_eV": 1.37, "spin_orbit_coupling_included": true, "bare_ionisation_energy_eV": 5.37, "bare_electron_affinity_eV": 3.68}, "film": {"formula": "AlSb", "space_group": "F-43m", "lattice_lengths_A": [6.165, 6.165, 6.165], "face": "(110)", "cells_in_the_ending": 1, "outer_planes_before_relaxing": "AlSb, AlSb at 2.2 Å", "on_the_relaxed_bare_face": "each element's outermost atom lies at a depth of 0.0 Å for Sb and 0.8 Å for Al", "note": "The lattice lengths are the unstrained crystal's, and the bare levels the strained film's.", "hse06_gap_eV": 1.55, "r2scan_rvv10_gap_without_spin_orbit_coupling_eV": 1.45, "spin_orbit_coupling_included": true, "bare_ionisation_energy_eV": 5.22, "bare_electron_affinity_eV": 3.67}, "fit": "3 cells of AlSb(110) on 2 of ZnSiAs₂(110), with [1-1-2] along [1-10], in 86.2 Å² and 162 atoms; the film is strained by +4.7% and +2.1% in the plane and −2.0% along its normal", "values": {"valence_offset_eV": -0.09, "conduction_offset_eV": -0.23, "work_of_separation_J_per_m2": 0.93, "shortest_distance_across_A": 2.42, "interface_dipole_eV": -0.24, "alignment": "between types I and II, as the two valence edges are nearly level"}, "standard_errors": {}, "definitions": {"valence_offset_eV": "The film's valence edge less the substrate's.", "conduction_offset_eV": "The film's conduction edge less the substrate's.", "work_of_separation_J_per_m2": "The energy to part the interface into two relaxed slabs, with the film still strained.", "shortest_distance_across_A": "The shortest distance between an atom of the substrate and one of the film.", "interface_dipole_eV": "How far joining raises the film's levels against the substrate's, from where a common vacuum level puts them."}, "search": ["the learned potential PET-MAD, with D3's dispersion, relaxed 32 placings, and has a work of separation of 0.96 J/m² for this one", "ZnSiAs₂ ends, before relaxing and in one cell of its face, in ZnSiAs₂, ZnSiAs₂ at 2.0 Å", "AlSb ends, before relaxing and in one cell of its face, in AlSb, AlSb at 2.2 Å"], "other_endings": [], "bonding": "shortest distance across 2.42 Å (Al–Si, the film's atom first); contacts within 1.17 times their covalent radii and 0.7 Å of both atoms' shortest: Al–Si 2.3 per nm² at 2.42–2.58 Å, Al–As 2.3 per nm² at 2.45–2.53 Å, Sb–Zn 1.2 per nm² at 2.59 Å, Sb–As 2.3 per nm² at 2.65–2.73 Å", "structure": {"cell_A": [[4.643, 6.401, 0.0], [-8.825, 6.401, 0.0], [0.0, 0.0, 60.48]], "symbols": "As Zn Si As As Zn Si As As Zn Si As As Zn Si As As Zn Si As As Zn Si As As Zn Si As As Zn Si As As Zn Si As As Zn Si As As Zn Si As As Zn Si As As Zn Si As As Zn Si As As Zn Si As As Zn Si As As Zn Si As As Zn Si As As Zn Si As As Zn Si As As Zn Si As As Zn Si As As Zn Si As As Zn Si As Al Sb Al Sb Al Sb Al Sb Al Sb Al Sb Al Sb Al Sb Al Sb Al Sb Al Sb Al Sb Al Sb Al Sb Al Sb Al Sb Al Sb Al Sb Al Sb Al Sb Al Sb Al Sb Al Sb Al Sb Al Sb Al Sb Al Sb Al Sb Al Sb Al Sb Al Sb Al Sb Al Sb", "substrate_atoms": 96, "positions_from_the_learned_potential_A": [[1.37, 3.94, 7.39], [-2.8, 9.41, 8.19], [-5.17, 6.02, 8.21], [-3.1, 7.0, 7.7], [-6.55, 7.2, 9.69], [2.26, 3.27, 9.63], [-2.06, 6.39, 9.72], [-4.23, 10.42, 9.83], [-3.14, 7.22, 11.68], [-5.44, 6.41, 11.75], [-3.14, 9.58, 11.74], [1.19, 3.96, 11.76], [-4.27, 10.36, 13.65], [-2.09, 6.4, 13.7], [2.32, 3.2, 13.7], [-6.53, 7.24, 13.75], [1.25, 4.04, 15.63], [-3.14, 9.6, 15.68], [-5.46, 6.4, 15.68], [-3.22, 7.16, 15.73], [-6.59, 7.16, 17.61], [2.32, 3.2, 17.66], [-2.09, 6.4, 17.66], [-4.21, 10.44, 17.71], [-3.16, 7.24, 19.59], [-5.46, 6.4, 19.64], [-3.14, 9.6, 19.64], [1.19, 3.96, 19.69], [-4.27, 10.36, 21.56], [-2.09, 6.4, 21.61], [2.32, 3.2, 21.61], [-6.53, 7.24, 21.66], [1.25, 4.04, 23.54], [-3.14, 9.6, 23.59], [-5.46, 6.4, 23.59], [-3.22, 7.16, 23.64], [-6.64, 7.26, 25.45], [2.25, 3.29, 25.62], [-2.05, 6.34, 25.53], [-4.27, 10.48, 25.58], [-3.21, 7.22, 27.36], [-5.54, 6.42, 27.39], [-3.05, 9.53, 27.34], [1.26, 4.01, 27.77], [-4.13, 10.09, 29.34], [-4.06, 12.63, 29.56], [-6.41, 9.3, 29.57], [-6.42, 6.94, 29.53], [-5.36, 3.94, 7.39], [-0.71, 3.01, 8.19], [1.56, 6.02, 8.21], [3.63, 7.0, 7.7], [0.18, 7.2, 9.69], [-4.47, 3.27, 9.63], [-8.79, 6.39, 9.72], [-2.14, 4.02, 9.83], [-1.05, 0.82, 11.68], [1.29, 6.41, 11.75], [-1.05, 3.18, 11.74], [-0.9, 10.36, 11.76], [-2.18, 3.96, 13.65], [4.64, 6.4, 13.7], [0.23, 9.6, 13.7], [0.2, 7.24, 13.75], [-5.49, 4.04, 15.63], [-1.05, 3.2, 15.68], [1.28, 6.4, 15.68], [3.51, 7.16, 15.73], [0.14, 7.16, 17.61], [-4.41, 3.2, 17.66], [4.64, 6.4, 17.66], [-2.12, 4.04, 17.71], [-1.07, 0.84, 19.59], [1.28, 6.4, 19.64], [-1.05, 3.2, 19.64], [-0.9, 10.36, 19.69], [-2.18, 3.96, 21.56], [4.64, 6.4, 21.61], [0.23, 9.6, 21.61], [0.2, 7.24, 21.66], [-5.49, 4.04, 23.54], [-1.05, 3.2, 23.59], [1.28, 6.4, 23.59], [3.51, 7.16, 23.64], [0.18, 7.1, 25.56], [0.32, 9.53, 25.47], [-0.03, 0.04, 25.59], [-2.05, 3.98, 25.68], [-1.06, 0.81, 27.61], [1.24, 6.51, 27.73], [-0.95, 3.19, 27.66], [-0.9, 10.42, 27.33], [-2.29, 4.28, 29.35], [-2.06, 6.78, 29.46], [-4.61, 3.61, 29.42], [0.17, 7.65, 29.67], [1.83, 7.98, 52.33], [-2.33, 4.11, 53.09], [-0.95, 4.64, 50.85], [1.22, 3.0, 50.77], [1.41, 7.85, 48.65], [-2.44, 4.09, 48.66], [-0.92, 4.65, 46.51], [1.25, 3.02, 46.52], [1.4, 7.85, 44.38], [-2.46, 4.09, 44.38], [-0.92, 4.65, 42.24], [1.25, 3.02, 42.24], [1.4, 7.85, 40.11], [-2.46, 4.09, 40.11], [-0.92, 4.65, 37.97], [1.25, 3.02, 37.97], [1.41, 7.84, 35.88], [-2.49, 4.07, 35.84], [-0.83, 4.64, 33.81], [1.22, 2.93, 33.85], [1.37, 7.78, 31.8], [-2.62, 4.0, 31.97], [-4.2, 5.85, 52.33], [-3.72, 8.38, 53.09], [-2.34, 8.91, 50.85], [-0.18, 7.27, 50.77], [-4.63, 5.72, 48.65], [-3.84, 8.36, 48.66], [-2.32, 8.92, 46.51], [-0.14, 7.29, 46.52], [-4.64, 5.72, 44.38], [-3.86, 8.36, 44.38], [-2.32, 8.92, 42.24], [-0.14, 7.29, 42.24], [-4.64, 5.72, 40.11], [-3.86, 8.36, 40.11], [-2.32, 8.92, 37.97], [-0.14, 7.29, 37.97], [-4.64, 5.74, 35.79], [-3.82, 8.37, 35.76], [-2.25, 9.01, 33.63], [-0.21, 7.26, 33.83], [-4.99, 5.54, 31.13], [-3.69, 8.35, 31.43], [-5.6, 10.12, 52.33], [3.71, 6.24, 53.09], [-8.38, 6.77, 50.85], [-6.22, 5.14, 50.77], [-6.02, 9.99, 48.65], [3.59, 6.23, 48.66], [-8.35, 6.78, 46.51], [-6.18, 5.15, 46.52], [-6.03, 9.98, 44.38], [3.57, 6.22, 44.38], [-8.35, 6.78, 42.24], [-6.18, 5.15, 42.24], [-6.03, 9.98, 40.11], [3.57, 6.22, 40.11], [-8.35, 6.78, 37.97], [-6.18, 5.15, 37.97], [-6.0, 9.97, 35.89], [3.56, 6.2, 35.89], [-8.37, 6.73, 33.78], [-6.15, 5.22, 33.58], [-6.02, 9.98, 31.86], [3.48, 6.19, 31.79]], "relaxed_positions_A": [[1.37, 3.94, 7.39], [-2.8, 9.41, 8.19], [-5.17, 6.02, 8.21], [-3.1, 7.0, 7.7], [-6.55, 7.2, 9.69], [2.26, 3.27, 9.63], [-2.06, 6.39, 9.72], [-4.23, 10.42, 9.83], [-3.14, 7.22, 11.68], [-5.44, 6.41, 11.75], [-3.14, 9.58, 11.74], [1.19, 3.96, 11.76], [-4.27, 10.36, 13.65], [-2.09, 6.4, 13.7], [2.32, 3.2, 13.7], [-6.53, 7.24, 13.75], [1.25, 4.04, 15.63], [-3.14, 9.6, 15.68], [-5.46, 6.4, 15.68], [-3.22, 7.16, 15.73], [-6.59, 7.16, 17.61], [2.32, 3.2, 17.66], [-2.09, 6.4, 17.66], [-4.21, 10.44, 17.71], [-3.16, 7.24, 19.59], [-5.46, 6.4, 19.64], [-3.14, 9.6, 19.64], [1.19, 3.96, 19.69], [-4.27, 10.36, 21.56], [-2.09, 6.4, 21.61], [2.32, 3.2, 21.61], [-6.53, 7.24, 21.66], [1.25, 4.04, 23.54], [-3.14, 9.6, 23.59], [-5.46, 6.4, 23.59], [-3.22, 7.16, 23.64], [-6.64, 7.25, 25.46], [2.25, 3.29, 25.63], [-2.05, 6.34, 25.53], [-4.28, 10.48, 25.58], [-3.21, 7.22, 27.36], [-5.54, 6.41, 27.39], [-3.05, 9.54, 27.34], [1.25, 3.99, 27.77], [-4.11, 10.1, 29.36], [-4.07, 12.64, 29.56], [-6.39, 9.3, 29.57], [-6.42, 6.93, 29.55], [-5.36, 3.94, 7.39], [-0.71, 3.01, 8.19], [1.56, 6.02, 8.21], [3.63, 7.0, 7.7], [0.18, 7.2, 9.69], [-4.47, 3.27, 9.63], [-8.79, 6.39, 9.72], [-2.14, 4.02, 9.83], [-1.05, 0.82, 11.68], [1.29, 6.41, 11.75], [-1.05, 3.18, 11.74], [-0.9, 10.36, 11.76], [-2.18, 3.96, 13.65], [4.64, 6.4, 13.7], [0.23, 9.6, 13.7], [0.2, 7.24, 13.75], [-5.49, 4.04, 15.63], [-1.05, 3.2, 15.68], [1.28, 6.4, 15.68], [3.51, 7.16, 15.73], [0.14, 7.16, 17.61], [-4.41, 3.2, 17.66], [4.64, 6.4, 17.66], [-2.12, 4.04, 17.71], [-1.07, 0.84, 19.59], [1.28, 6.4, 19.64], [-1.05, 3.2, 19.64], [-0.9, 10.36, 19.69], [-2.18, 3.96, 21.56], [4.64, 6.4, 21.61], [0.23, 9.6, 21.61], [0.2, 7.24, 21.66], [-5.49, 4.04, 23.54], [-1.05, 3.2, 23.59], [1.28, 6.4, 23.59], [3.51, 7.16, 23.64], [0.19, 7.09, 25.56], [0.34, 9.51, 25.46], [-0.03, 0.04, 25.59], [-2.04, 3.98, 25.68], [-1.06, 0.81, 27.61], [1.23, 6.5, 27.74], [-0.96, 3.19, 27.66], [-0.89, 10.4, 27.3], [-2.32, 4.29, 29.36], [-2.05, 6.78, 29.44], [-4.64, 3.6, 29.41], [0.17, 7.65, 29.69], [1.84, 7.99, 52.37], [-2.32, 4.12, 53.12], [-0.94, 4.65, 50.88], [1.22, 3.01, 50.8], [1.42, 7.86, 48.68], [-2.44, 4.1, 48.69], [-0.92, 4.66, 46.55], [1.26, 3.03, 46.55], [1.41, 7.86, 44.41], [-2.46, 4.09, 44.41], [-0.92, 4.66, 42.28], [1.26, 3.03, 42.28], [1.41, 7.86, 40.14], [-2.46, 4.09, 40.14], [-0.92, 4.66, 38.0], [1.26, 3.03, 38.0], [1.41, 7.85, 35.9], [-2.48, 4.09, 35.87], [-0.82, 4.66, 33.83], [1.23, 2.95, 33.88], [1.36, 7.77, 31.83], [-2.62, 4.01, 31.98], [-4.2, 5.86, 52.37], [-3.71, 8.39, 53.12], [-2.34, 8.91, 50.88], [-0.17, 7.28, 50.8], [-4.62, 5.73, 48.68], [-3.83, 8.37, 48.69], [-2.31, 8.92, 46.55], [-0.13, 7.3, 46.55], [-4.63, 5.72, 44.41], [-3.85, 8.36, 44.41], [-2.31, 8.92, 42.28], [-0.13, 7.3, 42.28], [-4.63, 5.72, 40.14], [-3.85, 8.36, 40.14], [-2.31, 8.92, 38.0], [-0.13, 7.3, 38.0], [-4.63, 5.75, 35.81], [-3.81, 8.39, 35.8], [-2.25, 9.04, 33.66], [-0.22, 7.28, 33.87], [-5.06, 5.48, 31.12], [-3.7, 8.39, 31.45], [-5.59, 10.13, 52.37], [3.72, 6.25, 53.12], [-8.37, 6.78, 50.88], [-6.21, 5.14, 50.8], [-6.01, 9.99, 48.68], [3.6, 6.23, 48.69], [-8.35, 6.79, 46.55], [-6.17, 5.16, 46.55], [-6.02, 9.99, 44.41], [3.58, 6.23, 44.41], [-8.35, 6.79, 42.28], [-6.17, 5.16, 42.28], [-6.02, 9.99, 40.14], [3.58, 6.23, 40.14], [-8.35, 6.79, 38.0], [-6.17, 5.16, 38.0], [-5.99, 9.98, 35.92], [3.57, 6.21, 35.92], [-8.38, 6.75, 33.8], [-6.15, 5.24, 33.62], [-6.04, 10.01, 31.86], [3.47, 6.21, 31.81]], "largest_force_eV_per_A": 0.028}, "run_times": ["structure search with the learned potential PET-MAD and D3 (162 atoms): 470 s on 16 vCPUs (AMD EPYC).", "r²SCAN+rVV10 potentials and edges of a bulk crystal in our DFT code, 2 runs (2 to 8 atoms): 8 s each on 16 vCPUs (AMD EPYC).", "HSE06 band edges of a bulk crystal in our DFT code, 2 runs (2 to 8 atoms): 15 to 18 s each on 16 vCPUs (AMD EPYC, Intel Xeon).", "r²SCAN+rVV10 relaxation of a slab in our DFT code, 3 runs (66 to 162 atoms): 28 to 204 s each on 16 vCPUs (AMD EPYC).", "r²SCAN+rVV10 single point of a slab in our DFT code, 3 runs (66 to 162 atoms): 30 to 256 s each on 16 vCPUs (AMD EPYC, Intel Xeon)."]}